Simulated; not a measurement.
{"property": "segregation of a dopant, solute or vacancy to a planar fault", "host": "GaAs", "host_structure": "zinc-blende", "fault": "coherent twin boundary on (1 1 1)", "guest": "Sn on a site of Ga, at a charge of +1", "series": ["Guests on sites of Ga at the coherent twin boundary on (1 1 1) in zinc-blende GaAs"], "definition": "A segregation energy is that of the cell with the guest at a site, less that with it at the reference, 7.8 Å from the fault's middle. A negative one means that the fault binds the guest. The twin is a rotated one, which keeps the crystal's polarity. The cell has a uniform background of opposite charge, and no free carriers. The record is for this charge alone, which needn't be the stable one. The fault is polar: in r²SCAN an electron's potential energy steps by +0.001 eV across it, as the height rises towards the cation face. So a positive guest lies 0.001 eV higher anywhere below the fault, until free carriers screen the step. Its energies are shifted to count from the crystal on the other side, with the repeated cell's own field taken out. Every method takes r²SCAN's step, so they agree more than they otherwise would. ", "method": "r²SCAN in VASP 6.6.1, with plane waves and PAW, in a fixed periodic cell of 240 sites, in which the faults lie 16 Å apart and the guest 13.9 Å from its images. The learned potential PET-MAD, which knows no charge, relaxed 20 starts, with the guest or its neighbours pushed off each site. r²SCAN relaxed every atom, from each ideal site, shaken and without symmetry. It took the PAW files As, Ga and Sn_d, and our own optimiser moved the atoms. Any Bader charges are critic2's, on VASP's grid, and any moments are within the PAW spheres. The plane waves had a cutoff of 350 eV, with Gaussian smearing of 0.01 eV, and energies are taken to zero width. The k-mesh was 2×2×1, shifted off Γ. Each final structure was run with and without spin, unless it had closed shells and a gap of over 0.4 eV, and the lower state kept. HSE06 and PBEsol repeated the main sites as single points on r²SCAN's structures, at 350 and 350 eV. The structures were scaled by 1.002 for PBEsol, which brings the pure host to that functional's own volume. HSE06 began from r²SCAN's spin, at the one k-point (¼, ¼, ¼) and with a coarser grid for the orbitals, and its energies add r²SCAN's change from those to its own mesh and grid. There is no spin–orbit coupling, and no vibration or temperature. Neighbours are listed out to 3.00 Å, or to 1.22 times the nearest one's distance if that is more. The clean fault's and the perfect crystal's values are from smaller cells, with their own meshes and cutoffs. VASP's warning BRMIX is harmless where it comes from starting a charged cell with neutral atoms' densities.", "known_errors": "No segregation energy has been checked against a measurement. Wider or longer cells moved ten guests' energies by 0.003 eV (3%) on average, and at most by 0.019. A search with about three times the starts, and harder shakes, changed one of 32 cases drawn at random by over 0.01 eV: an interstitial H, by 0.08. None of those guests had a lone pair. Any checks and tests that are quoted were made in another program, our DFT code, on like cells. On 33 cases in semiconductors, the two programs' segregation energies differed on average by 0.005 eV (2%) in r²SCAN and 0.004 (2%) in HSE06, and at most by 0.04 of 1.5 eV.", "segregation_energy_on_the_site_nearest_the_fault's_middle_eV": {"r2SCAN": -0.028, "HSE06": -0.023, "PBEsol": -0.028}, "agreement": "The methods agree on the sign. They span 0.005, or 19% of their mean size.", "sites": [{"height_ang": -1.23, "segregation_energy_eV": {"r2SCAN": -0.028, "HSE06": -0.023, "PBEsol": -0.028}, "r2SCAN": {"without_the_guest": {"stacking": "hexagonal", "neighbours_ang": "3 As at 2.458, 1 As at 2.469"}, "neighbours_ang": "3 As at 2.602, 1 As at 2.611", "move_off_the_site_ang": 0.01, "bader_charge_e": 0.8, "gap_on_a_mesh_that_misses_the_band_edges_eV": 1.53}}, {"height_ang": 2.05, "segregation_energy_eV": {"r2SCAN": -0.015, "HSE06": -0.014, "PBEsol": -0.014}, "r2SCAN": {"without_the_guest": {"stacking": "cubic", "neighbours_ang": "4 As at 2.455"}, "neighbours_ang": "4 As at 2.599", "move_off_the_site_ang": 0.01, "bader_charge_e": 0.8, "gap_on_a_mesh_that_misses_the_band_edges_eV": 1.47}}, {"height_ang": -4.51, "segregation_energy_eV": {"r2SCAN": 0.002}, "r2SCAN": {"without_the_guest": {"stacking": "cubic", "neighbours_ang": "4 As at 2.456"}, "neighbours_ang": "4 As at 2.598", "move_off_the_site_ang": 0.0, "bader_charge_e": 0.8, "gap_on_a_mesh_that_misses_the_band_edges_eV": 1.57}}, {"height_ang": 5.33, "segregation_energy_eV": {"r2SCAN": -0.001}, "r2SCAN": {"without_the_guest": {"stacking": "cubic", "neighbours_ang": "4 As at 2.456"}, "neighbours_ang": "4 As at 2.600", "move_off_the_site_ang": 0.01, "bader_charge_e": 0.8, "gap_on_a_mesh_that_misses_the_band_edges_eV": 1.57}}, {"height_ang": -7.79, "role": "the reference", "stands_at_eV": 0.001, "r2SCAN": {"without_the_guest": {"stacking": "cubic", "neighbours_ang": "4 As at 2.456"}, "neighbours_ang": "4 As at 2.599", "move_off_the_site_ang": 0.01, "bader_charge_e": 0.8, "gap_on_a_mesh_that_misses_the_band_edges_eV": 1.56}}], "clean_fault_r2SCAN": {"energy_mJ_per_m2": 24.1, "expansion_along_the_normal_ang": 0.014, "volume_for_each_site_ang3": 22.83}, "perfect_crystal_r2SCAN": {"space_group": "F-43m (216)", "unstrained_cell_to_which_the_indices_refer": {"a_ang": 5.672, "b_ang": 5.672, "c_ang": 5.672, "alpha": 90.0, "beta": 90.0, "gamma": 90.0}, "bulk_modulus_at_fixed_shape_and_sites_GPa": 74, "unstrained_gap_on_its_own_denser_mesh_eV": 0.98}, "structures_r2SCAN": {"about": "The atoms are those nearest the guest, in Å from it, with z along the fault's normal.", "cell_ang": [[12.032, -6.947, 0.0], [0.0, 13.893, 0.0], [0.0, 0.0, 32.775]], "at_a_height_of_-1.23_ang": ["Sn 0.000 0.000 0.000", "As 2.121 1.225 -0.876", "As 0.001 -2.450 -0.875", "As -2.122 1.225 -0.876", "As -0.002 -0.002 2.611", "Ga -2.046 -3.508 0.018", "Ga 2.047 -3.508 0.017", "Ga -4.061 -0.018 0.017", "Ga -2.014 3.526 0.018", "Ga 2.015 3.527 0.017", "Ga 4.062 -0.018 0.017", "Ga 0.004 -2.322 -3.345", "Ga -2.010 1.165 -3.345", "Ga 2.016 1.165 -3.345", "Ga 2.048 1.181 3.323", "Ga -2.052 1.181 3.323", "Ga -0.002 -2.369 3.323"], "at_the_reference": ["Sn 0.000 0.000 0.000", "As 0.000 0.000 2.599", "As 2.120 1.224 -0.872", "As 0.000 -2.449 -0.872", "As -2.121 1.225 -0.872", "Ga 4.061 -0.020 0.015", "Ga -2.049 -3.507 0.015", "Ga 2.049 -3.507 0.015", "Ga 2.013 3.528 0.015", "Ga -4.061 -0.021 0.015", "Ga -2.013 3.528 0.015", "Ga -2.050 -1.184 3.309", "Ga 2.052 -1.184 3.309", "Ga 0.001 2.369 3.309", "Ga 2.014 1.163 -3.344", "Ga 0.000 -2.325 -3.344", "Ga -2.014 1.163 -3.343"]}, "run_times": ["r²SCAN relaxation of the perfect crystal, in VASP (2 atoms): 119 s on 16 vCPUs (AMD EPYC).", "r²SCAN relaxation of a fault, with single points of it and of the perfect crystal, in VASP, 2 runs (20 to 44 atoms): 1,407 to 1,869 s each on 32 vCPUs (AMD EPYC).", "a search of a guest's sites and forms on the learned potential PET-MAD (240 atoms): 79 s on 16 vCPUs (Intel Xeon).", "r²SCAN runs of the wide cell without a guest, in VASP, 2 runs (240 atoms): 934 to 3,618 s each on 32 vCPUs (AMD EPYC).", "r²SCAN relaxation and single point of a guest at one site, in VASP, 5 runs (240 atoms): 2,578 to 3,689 s each on 32 vCPUs (AMD EPYC, Intel Xeon).", "HSE06 single points on r²SCAN's structures, in VASP, 3 runs (240 atoms): 4,311 to 6,858 s each on 32 vCPUs (AMD EPYC).", "PBEsol search for the perfect crystal's volume, in VASP (2 atoms): 22 s on 16 vCPUs (Intel Xeon).", "PBEsol single points on r²SCAN's structures, in VASP, 3 runs (240 atoms): 361 to 530 s each on 32 vCPUs (AMD EPYC, Intel Xeon)."]}